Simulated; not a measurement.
{"formula": "LaIrPdSb2", "space_group": "P4/nmm", "property": "orbital make-up of the electronic states", "method": {"name": "r²SCAN, with Löwdin's projections of the states", "program": "our DFT code", "known_error": "In our tests on 61 crystals, our DFT code and VASP agreed within 0.05 eV on a centre and 1 point on a share nine times in ten, but another choice of orbitals often changes a share by 10 to 60% of itself, and typically moves a centre by 0.1 eV, or by 0.3 for an early metal's d and 0.7 for a metal's p."}, "notes": ["Our DFT code projects the states on free atoms' orbitals, made orthogonal by Löwdin's method, and our own script averages over energy, so counts and shares are approximate.", "A shell's centre is the mean energy of the middle 80% of its filled states, over all its element's atoms, and its marks are the means around their 10% and 90% points. Its count includes its share of the bonds, so a formally empty shell has one too.", "Energies are from the Fermi level, and states are counted down to −12 eV, or −17 for La 5d, Sb 5s and Sb 5p. A shell may have gaps between its marks, so its centre is a mean and needn't be a level. Weight in a distant band can pull a mark far out, and the centre too.", "Densities of states are of both spins, and are converged to about 5%, except beside narrow peaks and in dips. Those at the Fermi level are averaged over about 0.1 eV, so beside a steep edge they take in its tail.", "The rest of the states lies in shells that aren't named, such as most elements' outer s, or in no orbital, as between the atoms. Most metals' empty p shells aren't projected on, so their neighbours' counts and shares take in part of that weight.", "The d shell of La is wide enough to take in part of the neighbours' states, so its weight in the filled states and at the Fermi level can be too high.", "The f shell of La is empty in the free atom, so its count is mixed in from other states, and its weight in the filled states and at the Fermi level depends much on the projection.", "These states are calculated without spin–orbit coupling, which would split Ir 5d and Sb 5p."], "values": {"filled_shells": {"La 5d": {"electrons_per_atom": 2.1, "centre_eV": -2.49, "lower_mark_eV": null, "upper_mark_eV": -0.4}, "La 4f": {"electrons_per_atom": 0.2, "centre_eV": -1.68, "lower_mark_eV": -4.9, "upper_mark_eV": -0.2}, "Ir 5d": {"electrons_per_atom": 8.2, "centre_eV": -3.12, "lower_mark_eV": -5.4, "upper_mark_eV": -1.3}, "Pd 4d": {"electrons_per_atom": 9.4, "centre_eV": -3.13, "lower_mark_eV": -4.6, "upper_mark_eV": -1.5}, "Sb 5s": {"electrons_per_atom": 1.5, "centre_eV": -10.19, "lower_mark_eV": -11.7, "upper_mark_eV": -5.3}, "Sb 5p": {"electrons_per_atom": 3.3, "centre_eV": -3.84, "lower_mark_eV": -6.2, "upper_mark_eV": -0.8}}, "states_at_the_fermi_level_per_eV_per_atom": 0.37, "mean_states_per_eV_per_atom_in_ranges_from_the_fermi_level": {"−1.5 to 0 eV": 0.62, "−0.3 to 0 eV": 0.45, "0 to 0.3 eV": 0.37, "0 to 1.5 eV": 0.33}, "shares_at_the_fermi_level_percent": {"Sb 5p": 30, "La 5d": 24, "Ir 5d": 16, "Pd 4d": 12, "La 4f": 6, "Sb 5s": 4, "the rest": 8}, "states_at_the_fermi_level_per_eV_per_atom_of_its_element": {"La 5d": 0.44, "La 4f": 0.11, "Ir 5d": 0.29, "Pd 4d": 0.23, "Sb 5s": 0.038, "Sb 5p": 0.28}}, "structure": {"origin_choice": 2, "cell": {"a": 4.64, "c": 10.415}, "sites": [["La", "2c", 0.25, 0.25, 0.2478], ["Ir", "2c", 0.25, 0.25, 0.6159], ["Pd", "2a", 0.75, 0.25, 0], ["Sb", "2b", 0.75, 0.25, 0.5], ["Sb", "2c", 0.25, 0.25, 0.8657]], "relaxed_in": "r²SCAN", "starting_structure": "a guess, made by putting other elements into a known structure and scaling its cell"}, "ground_state": {"method": "r²SCAN", "program": "our DFT code", "energy_above_hull_meV_per_atom": 0, "magnetic_order": "none"}, "notes_on_the_results": {"notes": ["Part of La 5d lies far down, among the s bands, which pull its lower mark down to −7.7 eV, so that isn't given as a value.", "Within 1.5 eV of the Fermi level the density of states, per eV and atom and averaged over about 0.1 eV, is highest (0.90) at −1.05 eV. Within 1.5 eV of the Fermi level it is lowest (0.26) at +0.90 eV."]}, "run_times": {"this_property": ["Our DFT code, r²SCAN single point with density of states (10 atoms, 256 k-points, 1,372-point k-mesh for the density of states): 19 s on 16 vCPUs (AMD EPYC)."]}}